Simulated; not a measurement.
{"property": "energy of slip along a plane", "host": "AlAs", "host_structure": "zinc-blende", "slip": "slip by 1/6[1 1 -2] on (1 1 1), in the glide set", "series": ["The slip by 1/6[1 1 -2] on (1 1 1), in the glide set in zinc-blende crystals", "Slip in zinc-blende AlAs"], "definition": "It's the generalised stacking-fault energy: the excess over the perfect crystal, for each unit of area, as the crystal above a plane slips on that below. Its highest value is the unstable fault energy, and isn't a dislocation's Peierls barrier. On the straight path the atoms and the cell relax only along the normal. No atom relaxes along the vector, and the plane keeps its smallest cell, so a lower route may exist.", "method": "r²SCAN, with plane waves and PAW, in a leaning periodic cell of 14 atoms with no vacuum, and one slip plane in its 23 Å. The learned potential PET-MAD mapped 99 shifts, up to 0.8 Å to either side of the straight path. It found no route over 4% lower, and r²SCAN's top fell by under 2% when it was shaken and freed sideways. The plane waves faded out smoothly about a cutoff of 390 eV, with Gaussian smearing of 0.05 eV, and energies are taken to zero width. It was relaxed on 7×7×1 (generalised) k-points, and its energy is on 12×12×1 (generalised). The DFT code's search for lower electronic states ran on each final structure, and included magnetic ones. HSE06, PBEsol and LDA repeated the highest points and the end as single points on r²SCAN's structures, at 300, 300 and 300 eV. The structures were scaled by 0.999 for PBEsol and 0.991 for LDA, which brings the pure host to that functional's own volume. HSE06 took the coarser mesh, and its energies add r²SCAN's change from that to the finer one. There is no spin–orbit coupling, and no vibration or temperature. Neighbours are listed out to 3.00 Å, or to 1.22 times the nearest one's distance if that is more.", "known_errors": "The energy of slip hasn't been checked against measurements. Cells half as long again moved six curves' tops by 0.3% on average. A search on a wider grid, with about four times the points, found no lower unbroken path for any of 20 curves drawn at random.", "geometry_r2SCAN": {"vector_in_the_printed_cells_ang": [2.008, 1.159, 0.0], "its_length_ang": 2.318, "gap_between_the_atomic_planes_ang": 0.82}, "straight_path": {"highest_energy_mJ_per_m2": {"r2SCAN": 1344, "HSE06": 1358, "PBEsol": 1297, "LDA": 1338}, "agreement": "The methods agree on the sign. They span 61, or 5% of their mean size.", "its_share_of_the_vector": 0.5, "steepest_slope_r2SCAN_GPa": 18.87, "curve_r2SCAN": {"share_of_the_vector": [0.1, 0.2, 0.3, 0.4, 0.5, 0.6, 0.7, 0.8, 0.9, 1.0], "energy_mJ_per_m2": [211, 630, 1015, 1261, 1344, 1264, 1024, 646, 235, 26.7], "restoring_stress_GPa": [15.84, 18.57, 13.94, 7.1, 0.07, -6.92, -13.66, -18.22, -15.57, 0.0], "expansion_along_the_normal_ang": [0.04, 0.11, 0.17, 0.22, 0.24, 0.22, 0.18, 0.12, 0.06, 0.03], "gap_on_the_mesh_eV": [1.62, 0.99, 0.56, 0.37, 0.33, 0.38, 0.57, 0.97, 1.54, 1.91], "shortest_distance_across_the_plane_ang": ["As–Al 2.38", "As–Al 2.33", "As–Al 2.31", "As–Al 2.31", "As–Al 2.30", "As–Al 2.31", "As–Al 2.31", "As–Al 2.33", "As–Al 2.38", "As–Al 2.46"]}, "at_the_highest_point_r2SCAN": {"on_the_coarser_mesh_mJ_per_m2": 1356, "nearest_inequivalent_atoms": [{"element": "As", "height_ang": -3.81, "neighbours_ang": "1 Al at 2.452, 3 Al at 2.460", "bader_charge_e": -2.1}, {"element": "Al", "height_ang": -2.99, "neighbours_ang": "1 As at 2.423, 3 As at 2.460", "bader_charge_e": 2.12}, {"element": "As", "height_ang": -0.56, "neighbours_ang": "2 Al at 2.304, 1 Al at 2.423", "bader_charge_e": -2.07}, {"element": "Al", "height_ang": 0.56, "neighbours_ang": "2 As at 2.304, 1 As at 2.433", "bader_charge_e": 2.07}, {"element": "As", "height_ang": 3.0, "neighbours_ang": "1 Al at 2.433, 3 Al at 2.458", "bader_charge_e": -2.13}, {"element": "Al", "height_ang": 3.81, "neighbours_ang": "1 As at 2.452, 3 As at 2.458", "bader_charge_e": 2.11}], "cell_ang": [[4.016, 0.0, 0.0], [2.008, 3.478, 0.0], [-1.004, 1.739, 23.187]], "atoms_ang": ["Al 2.008 1.159 0.334", "As 2.008 1.159 2.786", "Al 4.016 2.318 3.612", "As 4.016 2.318 6.064", "Al 2.008 3.478 6.886", "As 2.008 3.478 9.309", "Al 3.012 1.739 10.438", "As 3.012 1.739 12.871", "Al 1.004 2.898 13.687", "As 1.004 2.898 16.139", "Al 3.012 4.057 16.966", "As 3.012 4.057 19.417", "Al 3.012 1.739 20.243", "As 3.012 1.739 22.695"]}}, "energy_at_the_straight_path's_end_mJ_per_m2": {"r2SCAN": 26.7, "HSE06": 22.7, "PBEsol": 18.0, "LDA": 19.3}, "perfect_crystal_r2SCAN": {"space_group": "F-43m (216)", "unstrained_cell_to_which_the_indices_refer": {"a_ang": 5.679, "b_ang": 5.679, "c_ang": 5.679, "alpha": 90.0, "beta": 90.0, "gamma": 90.0}, "bulk_modulus_at_fixed_shape_and_sites_GPa": 76, "unstrained_gap_eV": 1.81, "atoms": [{"element": "Al", "neighbours_ang": "4 As at 2.459", "bader_charge_e": 2.11}, {"element": "As", "neighbours_ang": "4 Al at 2.459", "bader_charge_e": -2.11}]}, "run_times": ["r²SCAN relaxation of the perfect crystal, in the DFT code (2 atoms): 7 s on 8 vCPUs (AMD EPYC).", "a search of paths of slip on the learned potential PET-MAD (8 atoms): 23 s on 16 vCPUs (AMD EPYC).", "r²SCAN single points of the perfect crystal, in the DFT code (14 atoms): 38 s on 8 vCPUs (AMD EPYC).", "r²SCAN relaxations and single points along a slip, in the DFT code, 2 runs (14 atoms): 49 to 1,646 s each on 16 vCPUs (AMD EPYC, Intel Xeon).", "HSE06 single points on r²SCAN's structures, in the DFT code (14 atoms): 168 s on 16 vCPUs (Intel Xeon 6975P-C).", "PBEsol search for the perfect crystal's volume, in the DFT code (2 atoms): 4 s on 8 vCPUs (AMD EPYC).", "PBEsol single points on r²SCAN's structures, in the DFT code (14 atoms): 80 s on 16 vCPUs (Intel Xeon).", "LDA search for the perfect crystal's volume, in the DFT code (2 atoms): 10 s on 8 vCPUs (Intel Xeon).", "LDA single points on r²SCAN's structures, in the DFT code (14 atoms): 45 s on 16 vCPUs (Intel Xeon 6975P-C)."]}